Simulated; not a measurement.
{"film": "amorphous In–Sn oxide (In:Sn = 1:1)", "defect": "one H in an oxygen vacancy", "series": "Single H atoms in oxygen vacancies in amorphous In–Sn oxide (In:Sn = 1:1), from site to site", "method": "Plane-wave PAW DFT in our DFT code, at the one k-point (¼, ¼, ¼) and at the film's own fixed lattice. r²SCAN found the structures, with the middle of a smooth cutoff at 330 eV in the searches and then at 540 eV. HSE06, DD-PBE0 and HISS are single points at those structures, at 510 eV. DD-PBE0 has 1/ε∞ = 0.252 of exact exchange, by the film's calculated ε∞, and HISS is a double range-separated hybrid. An even number of electrons was relaxed without spin, and then tested for a lower magnetic state in r²SCAN, but in the hybrids only at saddles with a narrow gap. \"HSE06, relaxed\" is no single point, but has each structure converged again in HSE06. At each charge DFT relaxed starting structures about the site, and for a full shell that stayed there a learned potential proposed more. The lowest form at the site was taken, which needn't be the lowest in the cell. Where hops were searched, it then settled, step by step, into any lower minimum that it reaches with its electrons kept, either over less than 0.2 eV or, if that minimum is no hop away, by a way no higher than its lowest hop. Values are for the settled form unless they say otherwise. Only forms with the H on metal were searched, and a hydroxyl beside trapped electrons may lie lower, as one did by 1.1 eV in r²SCAN in a cell of amorphous SnO₂. Further electrons count as the defect's if a metal within 4.2 Å of the H has a good share of them, so their trap may be a new bond beside it. Some starts at −1 moved metals, an O or the H by 1 to 3 Å to make room for one, and how fast such a form arises is unknown. The learned potential followed up only the first round of those starts, and only where that gave a new or lower form. A hop moves an O or H by over 1.5 Å to another site, or changes what an H is bonded to. It keeps any trapped electrons at every minimum and saddle on its way, and in r²SCAN has a barrier back of at least 0.15 eV. Its barrier is r²SCAN's highest saddle over the start, with no zero-point energy or correction for images. Where it has several, those within 0.1 eV of that one were tested too, and some lower ones, as where its prefactor is large. Its rate adds the waiting time over any of them that lengthens the wait by a quarter or more in some method. An untested one may still be the slowest. A rate is along that one way, and counts no time in any minimum but the start. A hop's end may fall further. A single hop may be undone, so these aren't the activation energies of diffusion. Climbing-image nudged elastic bands (NEBs) ran towards the likeliest neighbouring minima. A saddle was sought at each hump, and any that converged was relaxed down both sides, until saddles, or NEBs with no hump, joined the two ends, or a few rounds had run. The lowest hops found are given, with each sort of end in turn. Rates are from harmonic transition-state theory with quantum modes and no thermal expansion, times Skodje and Truhlar's tunnelling factor for a parabolic barrier. A prefactor is one saddle's rate divided by exp(−barrier/kT), so it includes the zero-point energy, which the barrier leaves out. Every method's rate has r²SCAN's prefactor, in which any other mode within 15 cm⁻¹ of zero counts as 15. The modes are the whole cell's, at the lower cutoff. Structures and charges are r²SCAN's. A metal counts as bonded to O and to H within 2.65 and 2.45 Å for In and 2.6 and 2.35 Å for Sn. A bond to O is broken or made if it passes that by 0.15 Å on both sides. Coordinates are in Å from the O, the vacant site, the H or the middle of two H.", "film's_making": "The film is modelled by 6 cubic and periodic cells of 154 atoms, with no surface and no hydrogen of their own. They're fully oxidised (In at +3, Sn at +4), so no cation dopes them, and they have no carriers. A learned potential cooled each from a melt, at 30 K/ps from 1,900 to 700 K, at no pressure. Its cations began mixed at random, and cells so small can't show whether they would separate. 1 more of this film's cells was dropped for beginning to crystallise. r²SCAN relaxed the cells to zero pressure, though a cube keeps a shear stress, mostly of 1 to 2 GPa, and aged them: it put a vacancy (neutral, and +2) or a proton at each O, or a hydride beside each metal atom, relaxed, undid that and relaxed again, and kept forms that were over 0.04 eV lower with no O–O or metal–metal bond. A wider search can still find lower ones. A sputtered or ALD film isn't made so, and its structure may differ.", "known_errors": "A random sample of defects was repeated, across some tens of amorphous oxides of In or Sn with various other cations. At the same structures, 55 r²SCAN barriers differed in VASP by 0.04 eV (root mean square; 5% of their mean). Against the RPA at the same structures, 227 barriers differed by 14% of their mean in r²SCAN, 8% in HSE06, 7% in DD-PBE0 and 18% in HISS (root mean squares). On average r²SCAN's were 7% lower, and HISS's 7% higher. The following tests are of the same methods in amorphous In–Ga–Zn oxides, and not in this film. At 34 sites r²SCAN's search was repeated with twice the effort and another seed. Of their 50 lowest barriers, 37 stayed within 0.05 eV. The rest moved by a median of 24%, and three several-fold, mostly as the defect began in another form. At the full cutoff and with opposite finite differences, 12 hops' r²SCAN prefactors moved by 0.08 of a decade (root mean square; 20%), but the harmonic approximation itself wasn't tested. Converged again in cells eight times as large, in r²SCAN at the lower cutoff, 61 barriers moved by 0.10 eV (root mean square; 12% of their mean), and most where the defect rearranges the film widely. Nine more had saddles whose filled level lay over r²SCAN's conduction edge or within 0.3 eV of it, and at least four of those ionised. Even with their electrons kept at the defect, the nine fell by 25% on average (17% in HSE06 at those structures), and two by over 75%.", "lab_check": "Nothing that this method gives for defects in this film has been checked against measurements. Against six measured amorphous oxides with Sn or Mg, HSE06's gaps were on average 31% too narrow, and HISS's and DD-PBE0's 12 and 15% off (root mean squares). What follows is of the same method in oxides of In, Ga and Zn alone. We found no measured barrier or rate that is known to be this defect's, so these values are unchecked. Models of films' anneals and transistors' drift that were built on like calculations have missed their tests against measurements.", "cell": {"atoms": "In28 Sn28 O98", "side_Å": 12.67, "film's_density_g/cm³": 6.7}, "site": "cell 1, site 144 (InSn2), an O that was chosen at random, apart from its cell's others", "charges": [{"charge": "+1", "start": {"vacant_O_site_in_the_perfect_film": {"its_metals_(and_how_many_O_each_has)": "Sn at 2.01 Å (6 O), In at 2.12 Å (5 O), Sn at 2.13 Å (6 O)", "Bader_charge_e": -1.27, "electron's_potential_energy_over_the_mean_at_O_eV": 0.13}, "hydrogen_is": "H on metal", "hydrogen": [{"nearest_O_Å": 2.649, "its_metals": "Sn at 1.76 Å (6 O)", "Bader_charge_e": -0.4}]}, "search": "36 relaxations at neighbouring places, 21 NEBs and 25 saddles", "ionising": "It can give electrons to the conduction band, as it becomes a hydroxyl. In r²SCAN the lowest such way found has its top 1.22 eV over the start. That is only an upper bound, and has no rate, since the band lies well over its true edge at this k-point.", "hops": [{"hop": "from H on metal to a hydroxyl", "saddles_on_the_way": 2, "H_moves_Å": [2.11], "film's_change": {"furthest_move": "O by 1.12 Å", "move_over_0.5_Å": "3 O and 1 Sn", "bonds_broken": "1 In–O and 2 Sn–O", "bonds_made": "1 In–O and 1 Sn–O"}, "saddle": {"its_unstable_mode_moves_most": "H", "hydrogen": [{"nearest_O_Å": 1.555, "its_metals": "Sn at 1.87 Å (6 O)", "Bader_charge_e": -0.03}], "atoms_within_3.5_Å_of_the_moving_H_xyz": "H 0.00 0.00 0.00; O 0.29 -1.51 0.25; Sn -1.06 1.38 -0.69; In 2.42 -0.71 -0.32; O -0.91 -0.45 -2.51; O -2.68 -0.55 -0.28; In -1.32 -2.12 -1.17; O 2.24 -0.04 1.66; O -2.21 1.85 0.98; O 1.83 -1.16 -2.24; In 0.81 0.74 3.09; O 0.09 2.07 -2.59; Sn 0.98 0.39 -3.15; In 0.68 -2.49 2.09; In -2.95 0.03 1.88", "imaginary_wavenumber_cm⁻¹": 890}, "end": {"hydrogen_is": "a hydroxyl", "hydrogen": [{"nearest_O_Å": 0.971, "next_O_Å": 2.46, "between_those_O_Å": 2.93, "nearest_O's_metals": "In at 2.13 Å (4 O), In at 2.21 Å (6 O)", "Bader_charge_e": 0.53}], "trapped_electrons": {"of_the_highest_filled_level": "Sn with 4 O has 30% (and gains 1.04 e)"}}, "end_over_the_start_eV": {"r²SCAN": -0.56, "HSE06": -0.62, "DD-PBE0": -0.62, "HISS": -0.49, "HSE06, relaxed": -0.63}, "barrier_eV": {"r²SCAN": 0.69, "HSE06": 0.78, "DD-PBE0": 0.79, "HISS": 1.02, "HSE06, relaxed": 0.77}, "barrier's_range_across_methods": {"eV": 0.33, "percent_of_their_mean": 41}, "zero-point_change_eV": -0.08, "rates": {"100 °C": {"prefactor_THz": 83.0, "log10_of_the_rate_per_second": {"r²SCAN": 4.6, "HSE06": 3.4, "DD-PBE0": 3.3, "HISS": 0.2, "HSE06, relaxed": 3.5}, "range_in_decades": 4.5, "H's_rate_over_D's": 2.3}, "250 °C": {"prefactor_THz": 40.0, "log10_of_the_rate_per_second": {"r²SCAN": 7.0, "HSE06": 6.1, "DD-PBE0": 6.0, "HISS": 3.8, "HSE06, relaxed": 6.2}, "range_in_decades": 3.2, "H's_rate_over_D's": 1.8}, "400 °C": {"prefactor_THz": 29.0, "log10_of_the_rate_per_second": {"r²SCAN": 8.3, "HSE06": 7.6, "DD-PBE0": 7.5, "HISS": 5.8, "HSE06, relaxed": 7.7}, "range_in_decades": 2.5, "H's_rate_over_D's": 1.6}}}, {"hop": "from H on metal to a hydroxyl", "saddles_on_the_way": 2, "H_moves_Å": [2.2], "film's_change": {"furthest_move": "O by 1.08 Å", "move_over_0.5_Å": "4 O, 2 In and 1 Sn", "bonds_broken": "2 In–O and 2 Sn–O", "bonds_made": "4 In–O and 2 Sn–O"}, "saddle": {"its_unstable_mode_moves_most": "O", "hydrogen": [{"nearest_O_Å": 1.603, "its_metals": "Sn at 1.87 Å (6 O)", "Bader_charge_e": -0.04}], "moving_O's_metals": "In at 2.05 Å (4 O), In at 2.12 Å (6 O)", "atoms_within_3.5_Å_of_the_moving_O_xyz": "O 0.00 0.00 0.00; H -1.14 0.59 -0.96; In 0.27 -1.46 -1.41; In -0.81 0.54 1.89; O 1.45 0.17 2.38; Sn 2.25 -1.29 1.17; O -1.52 -2.31 -0.86; O 2.19 -1.97 -0.77; O -1.13 2.58 1.30; O -1.28 -1.38 2.55; In -1.21 -2.81 1.14; O 1.67 2.82 0.30; O 1.01 -2.85 1.43; O 2.72 0.72 -1.90; Sn -2.68 1.19 -1.82", "imaginary_wavenumber_cm⁻¹": 691}, "end": {"hydrogen_is": "a hydroxyl", "hydrogen": [{"nearest_O_Å": 0.974, "next_O_Å": 2.27, "between_those_O_Å": 3.08, "nearest_O's_metals": "In at 2.18 Å (4 O), In at 2.34 Å (6 O), Sn at 2.38 Å (6 O)", "Bader_charge_e": 0.6}], "trapped_electrons": {"of_the_highest_filled_level": "Sn with 4 O has 35% (and gains 1.02 e)"}}, "end_over_the_start_eV": {"r²SCAN": -0.22, "HSE06": -0.28, "DD-PBE0": -0.27, "HISS": -0.1, "HSE06, relaxed": -0.3}, "barrier_eV": {"r²SCAN": 1.08, "HSE06": 1.07, "DD-PBE0": 1.09, "HISS": 1.26, "HSE06, relaxed": 1.06}, "barrier's_range_across_methods": {"eV": 0.2, "percent_of_their_mean": 18}, "zero-point_change_eV": -0.07, "rates": {"100 °C": {"prefactor_THz": 78.0, "log10_of_the_rate_per_second": {"r²SCAN": -0.8, "HSE06": -0.6, "DD-PBE0": -0.8, "HISS": -3.1, "HSE06, relaxed": -0.5}, "range_in_decades": 2.6, "H's_rate_over_D's": 1.9}, "250 °C": {"prefactor_THz": 44.0, "log10_of_the_rate_per_second": {"r²SCAN": 3.2, "HSE06": 3.3, "DD-PBE0": 3.2, "HISS": 1.5, "HSE06, relaxed": 3.4}, "range_in_decades": 1.9, "H's_rate_over_D's": 1.6}, "400 °C": {"prefactor_THz": 34.0, "log10_of_the_rate_per_second": {"r²SCAN": 5.4, "HSE06": 5.5, "DD-PBE0": 5.4, "HISS": 4.1, "HSE06, relaxed": 5.6}, "range_in_decades": 1.5, "H's_rate_over_D's": 1.4}}}, {"hop": "from H on metal to a hydroxyl", "saddles_on_the_way": 3, "H_moves_Å": [2.51], "film's_change": {"furthest_move": "O by 1.27 Å", "move_over_0.5_Å": "6 O and 2 Sn", "bonds_broken": "4 Sn–O", "bonds_made": "1 In–O and 5 Sn–O"}, "saddle": {"its_unstable_mode_moves_most": "H", "hydrogen": [{"nearest_O_Å": 1.495, "its_metals": "Sn at 1.81 Å (4 O), In at 2.38 Å (5 O)", "Bader_charge_e": 0.03}], "atoms_within_3.5_Å_of_the_moving_H_xyz": "H 0.00 0.00 0.00; O 0.96 -0.74 -0.88; Sn -1.33 1.20 0.26; In 2.08 -0.83 0.81; O 0.05 -1.97 1.39; O -0.41 1.73 -1.72; O -1.98 -0.92 -1.40; Sn 0.96 0.49 -2.45; In -1.56 -2.40 0.06; O 2.01 -0.17 2.78; O -2.41 1.46 2.00; O -3.10 1.42 -0.59", "imaginary_wavenumber_cm⁻¹": 857}, "end": {"hydrogen_is": "a hydroxyl", "hydrogen": [{"nearest_O_Å": 0.989, "next_O_Å": 1.92, "between_those_O_Å": 2.87, "nearest_O's_metals": "Sn at 2.12 Å (5 O), In at 2.16 Å (5 O), In at 2.57 Å (6 O)", "Bader_charge_e": 0.6}], "trapped_electrons": {"of_the_highest_filled_level": "Sn with 4 O has 33% (and gains 1.03 e)"}}, "end_over_the_start_eV": {"r²SCAN": 0.04, "HSE06": 0.07, "DD-PBE0": 0.09, "HISS": 0.35, "HSE06, relaxed": 0.08}, "barrier_eV": {"r²SCAN": 1.15, "HSE06": 1.22, "DD-PBE0": 1.23, "HISS": 1.46, "HSE06, relaxed": 1.23}, "barrier's_range_across_methods": {"eV": 0.31, "percent_of_their_mean": 25}, "zero-point_change_eV": -0.09, "rates": {"100 °C": {"prefactor_THz": 440.0, "log10_of_the_rate_per_second": {"r²SCAN": -0.9, "HSE06": -1.8, "DD-PBE0": -2.0, "HISS": -5.1, "HSE06, relaxed": -1.9}, "range_in_decades": 4.2, "H's_rate_over_D's": 2.0}, "250 °C": {"prefactor_THz": 230.0, "log10_of_the_rate_per_second": {"r²SCAN": 3.2, "HSE06": 2.6, "DD-PBE0": 2.5, "HISS": 0.3, "HSE06, relaxed": 2.6}, "range_in_decades": 3.0, "H's_rate_over_D's": 1.6}, "400 °C": {"prefactor_THz": 180.0, "log10_of_the_rate_per_second": {"r²SCAN": 5.6, "HSE06": 5.1, "DD-PBE0": 5.0, "HISS": 3.3, "HSE06, relaxed": 5.1}, "range_in_decades": 2.3, "H's_rate_over_D's": 1.5}}}]}], "note_on_the_runs": "A run of rough relaxations has up to four, with the time of all and the steps of the longest.", "run_times": ["rough r²SCAN relaxations of a search, in our DFT code, 9 runs (154 atoms): 384 to 940 s each on 4 vCPUs (AMD EPYC, AMD EPYC 9755, Intel Xeon).", "rough r²SCAN bands, with their saddles and descents, in our DFT code, 21 runs (154 atoms): 680 to 4,429 s each on 4 vCPUs (AMD EPYC, AMD EPYC 9755, Intel Xeon).", "r²SCAN saddle search and single point, in our DFT code, 4 runs (154 atoms): 272 to 508 s each on 8 vCPUs (AMD EPYC, Intel Xeon).", "single points in HSE06, DD-PBE0, HISS, with the search for lower states, in our DFT code, 6 runs (154 atoms): 37 to 54 s each on one H100.", "HSE06 saddle search and single point, in our DFT code, 3 runs (154 atoms): 29 to 33 s each on one H100.", "r²SCAN relaxation and single point, in our DFT code, 3 runs (154 atoms): 107 to 702 s each on 8 vCPUs (AMD EPYC, Intel Xeon).", "HSE06 relaxation and single point, in our DFT code, 3 runs (154 atoms): 32 to 47 s each on one H100.", "the whole cell's rough r²SCAN force constants, by finite differences, in our DFT code, 4 runs (154 atoms): 154 to 173 s each on one H100."]}